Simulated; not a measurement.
{"subject": "Segregation of Bi to the Σ7 (321)[-111] symmetric tilt boundary of Al (fcc)", "series": ["Guests at the Σ7 (321)[-111] symmetric tilt boundary of Al (fcc), in which the guest changes", "Bi at the grain boundaries of Al (fcc), in which the boundary changes", "Bi at the Σ7 (321)[-111] symmetric tilt boundary of fcc metals, in which the host changes"], "method": "Plane-wave PAW r²SCAN, at a cutoff of 330 eV, with no spin–orbit coupling, zero-point energy or entropy. The periodic cell has 208 sites and one guest for every 1.19 nm² of the boundary, 10.2 Å from its images. Its size is fixed, and its second boundary, whose atoms are held, is 14.3 Å away. The learned potential PET-MAD proposed forms at the boundary from 29 starts. r²SCAN relaxed 7 of those forms, mostly the likeliest to be lowest. The perfect crystal, in a cell of 256 sites, was searched likewise. The starts had the guest both on sites and in holes, and an atom that it replaces goes to the perfect crystal. A guest beside a vacancy wasn't tried, and a large one may lie lower there. Relaxations ran to 0.015 eV/Å, looser than the program's default, on 4 k-points with a Gaussian smearing of 0.25 eV. Each energy is a single point on 17 k-points, at a smearing of 0.15 eV, with a search for lower electronic states, extrapolated to no smearing. In those the program solves a few k-points and interpolates to the rest, which isn't its default, and the search's trials take a coarser mesh. The other cells' meshes are about as dense. The other methods are such single points on r²SCAN's lowest structures, scaled to their own volume of Al: PBEsol (300 eV, lengths × 1.0048) and RPBE (300 eV, lengths × 1.0177). Neighbours are an element's atoms up to 1.25 times as far as its nearest. A Bader charge is left out where the program warned that the basins are ill-defined. A segregation energy is a form's energy less that of the guest's lowest form in the perfect crystal, so a negative one means that the boundary binds it. Whether the guest would dissolve or precipitate isn't tested.", "known_errors": "In our tests on 14 cases in metals, twice the area moved the lowest segregation energy by 0.04 eV on average (6% of the mean size, and at most 0.20 eV), and the change in the work of separation by 0.05 eV on average (5% of the mean size, and at most 0.39 eV). Harder searches on other potentials found a form over 0.05 eV lower, in the bulk or at the boundary, in none of 40 random cases, and on the faces in 1 of 40.", "lab_check": "This sort missed its lab check, of segregation energies in metals. Differences between guests' enthalpies in one metal were off by 0.43 eV, or 139% of their measured size. The median of three of our higher-energy boundaries stood for a polycrystal. Ours is the lowest site's energy at 0 K, while a measurement is made hot, and averages over many sites.", "clean_boundary": {"method": "r²SCAN", "crystal": "fcc", "sigma": 7, "disorientation_deg": 38.21, "energy_J_m2": 0.642, "excess_volume_A": 0.44, "work_of_separation_J_m2": 1.57, "roomiest_hole_radius_A": 2.24, "roomiest_hole_radius_in_the_bulk_A": 2.0, "repeat_in_coincidence_cells": 1, "found_by": "A search of 1,942 trials on interatomic potentials, ranked by the learned PET-MAD, varied the grains' slide, the boundary's number of atoms and its repeat, at the crystal's composition. r²SCAN relaxed the lowest candidates, and this is the lowest of those that ended soundly, or the simplest that ties with it."}, "in_the_perfect_crystal": [{"form": "in place of Al", "r²SCAN": {"site_without_the_guest": {"neighbours": "12 Al at a mean 2.82 Å", "Voronoi_volume_A3": 15.9}, "guest_to_neighbours_A": {"Al": [2.96, 2.96, 2.96, 2.96, 2.96, 2.96, 2.96, 2.96, 2.96, 2.96, 2.96, 2.96]}, "guest_Voronoi_volume_A3": 18.4, "largest_move_of_the_host_A": 0.14, "guest_Bader_charge_e": -1.09}}], "at_the_boundary": [{"form": "in place of Al, 1.0 Å from the plane (the roomiest site)", "such_places_per_nm2": 3.35, "r²SCAN": {"site_without_the_guest": {"neighbours": "12 Al at a mean 2.96 Å", "Voronoi_volume_A3": 18.7}, "guest_to_neighbours_A": {"Al": [2.97, 2.99, 3.0, 3.01, 3.02, 3.04, 3.06, 3.1, 3.17, 3.3, 3.39, 3.39, 3.61, 3.71]}, "guest_Voronoi_volume_A3": 21.5, "largest_move_of_the_host_A": 0.28, "guest_Bader_charge_e": -0.55, "segregation_energy_eV": -1.29}}, {"form": "in place of Al, 0.8 Å from the plane", "such_places_per_nm2": 3.35, "r²SCAN": {"site_without_the_guest": {"neighbours": "10 Al at a mean 2.82 Å", "Voronoi_volume_A3": 17.3}, "guest_off_that_site_A": 0.6, "guest_to_neighbours_A": {"Al": [2.87, 2.9, 2.91, 2.91, 2.95, 3.03, 3.07, 3.4, 3.42, 3.44, 3.49, 3.53, 3.54]}, "guest_Voronoi_volume_A3": 21.5, "largest_move_of_the_host_A": 0.57, "segregation_energy_eV": -1.14}}, {"form": "in place of Al, 1.8 Å from the plane", "such_places_per_nm2": 3.35, "r²SCAN": {"site_without_the_guest": {"neighbours": "11 Al at a mean 2.82 Å", "Voronoi_volume_A3": 16.6}, "guest_off_that_site_A": 1.15, "guest_to_neighbours_A": {"Al": [2.96, 3.0, 3.0, 3.02, 3.03, 3.06, 3.14, 3.25, 3.27, 3.3, 3.32, 3.4]}, "guest_Voronoi_volume_A3": 22.2, "largest_move_of_the_host_A": 1.41, "guest_Bader_charge_e": -0.52, "segregation_energy_eV": -0.99}}, {"form": "in place of Al, 0.7 Å from the plane", "such_places_per_nm2": 3.35, "r²SCAN": {"site_without_the_guest": {"neighbours": "12 Al at a mean 2.92 Å", "Voronoi_volume_A3": 17.7}, "guest_to_neighbours_A": {"Al": [2.87, 2.89, 2.92, 3.03, 3.04, 3.05, 3.09, 3.17, 3.19, 3.2, 3.22, 3.22]}, "guest_Voronoi_volume_A3": 20.8, "largest_move_of_the_host_A": 0.37, "guest_Bader_charge_e": -0.76, "segregation_energy_eV": -0.96}}, {"form": "in place of Al, 0.7 Å from the plane", "such_places_per_nm2": 3.35, "r²SCAN": {"site_without_the_guest": {"neighbours": "11 Al at a mean 2.84 Å", "Voronoi_volume_A3": 16.9}, "guest_off_that_site_A": 0.33, "guest_to_neighbours_A": {"Al": [2.81, 2.87, 2.93, 2.94, 3.03, 3.05, 3.05, 3.09, 3.14, 3.31, 3.42]}, "guest_Voronoi_volume_A3": 21.2, "largest_move_of_the_host_A": 0.51, "guest_Bader_charge_e": -0.92, "segregation_energy_eV": -0.87}}, {"form": "in place of Al, 2.1 Å from the plane", "such_places_per_nm2": 3.35, "r²SCAN": {"site_without_the_guest": {"neighbours": "12 Al at a mean 2.91 Å", "Voronoi_volume_A3": 17.6}, "guest_to_neighbours_A": {"Al": [2.9, 2.93, 2.93, 3.01, 3.05, 3.05, 3.07, 3.08, 3.11, 3.11, 3.26, 3.26, 3.62]}, "guest_Voronoi_volume_A3": 20.4, "largest_move_of_the_host_A": 0.36, "guest_Bader_charge_e": -0.71, "segregation_energy_eV": -0.84}}, {"form": "in place of Al, 3.4 Å from the plane (the tightest site)", "such_places_per_nm2": 3.35, "r²SCAN": {"site_without_the_guest": {"neighbours": "12 Al at a mean 2.82 Å", "Voronoi_volume_A3": 15.9}, "guest_off_that_site_A": 0.43, "guest_to_neighbours_A": {"Al": [2.86, 2.95, 2.96, 3.02, 3.02, 3.03, 3.03, 3.09, 3.15, 3.15, 3.22, 3.23]}, "guest_Voronoi_volume_A3": 20.5, "largest_move_of_the_host_A": 1.39, "guest_Bader_charge_e": -0.74, "segregation_energy_eV": -0.33}}], "lowest_form": {"segregation_energy_eV": {"r²SCAN": -1.29, "PBEsol": -1.06, "RPBE": -1.06}, "agreement": "The methods agree on the sign. In r²SCAN, PBEsol and RPBE the boundary binds the guest. They span 0.23 eV, or 18% of the largest."}, "cohesion": {"method": "The cell is parted at the weakest cut that was found for the clean boundary (others may be as weak) by 13 Å of vacuum, with a dipole correction, and relaxed. The change in the work of separation is the guest's energy on the faces less that in its lowest form at the boundary (Rice and Wang's measure), so a positive one strengthens it and a negative one embrittles it. This is ideal brittle parting, with no plasticity, and it matters only as far as the guest gathers there. r²SCAN relaxed 6 of the potential's forms on the faces.", "lab_check": "This sort passed its lab check, of the sign of a guest's effect on cohesion in metals. Most of those measurements are loose, and the size of the change is unchecked.", "with_the_guest_in_its_lowest_form_on_or_just_under_either_face": {"form": "added, 1.2 Å beyond the outermost plane of a face", "r²SCAN": {"guest_to_neighbours_A": {"Al": [2.82, 2.88, 2.89, 2.94]}, "largest_move_of_the_host_A": 0.13, "guest_Bader_charge_e": -0.88, "change_in_work_function_eV": -0.05, "segregation_energy_eV": -2.63}, "change_in_work_of_separation_eV_per_guest": {"r²SCAN": -1.34, "PBEsol": -0.94, "RPBE": -1.12}, "at_this_coverage": {"r²SCAN": {"J_m2": -0.18, "percent_of_the_clean_work": -11.5}}, "agreement": "The methods agree on the sign. In r²SCAN, PBEsol and RPBE it lowers the work of separation of the boundary. They span 0.40 eV, or 30% of the largest."}, "with_the_guest_left_where_that_cut_finds_it": {"form": "0.4 Å beyond the outermost plane of a face, with one Al site left empty 1.7 Å away", "r²SCAN": {"site_without_the_guest": {"neighbours": "9 Al at a mean 2.80 Å"}, "guest_off_that_site_A": 1.69, "guest_to_neighbours_A": {"Al": [2.85, 2.97, 2.99, 3.1, 3.33, 3.44]}, "largest_move_of_the_host_A": 0.19, "guest_Bader_charge_e": -0.56, "change_in_work_function_eV": -0.04, "segregation_energy_eV": -2.13}, "change_in_work_of_separation_eV_per_guest": {"r²SCAN": -0.84, "PBEsol": -0.54, "RPBE": -0.67}, "at_this_coverage": {"r²SCAN": {"J_m2": -0.11, "percent_of_the_clean_work": -7.2}}, "agreement": "The methods agree on the sign. In r²SCAN, PBEsol and RPBE it lowers the work of this parting, which isn't the easiest. They span 0.30 eV, or 36% of the largest."}}, "structure": {"about": "The lowest form at the boundary, relaxed in r²SCAN, in Å, from the guest outwards. The boundary is normal to z.", "cell": [[9.225, -4.315, 0.0], [9.225, 8.629, 0.0], [0.0, 0.0, 28.639]], "atoms": "Bi 0.00 0.00 0.00; Al 2.13 -1.68 1.20; Al -2.67 -1.31 -0.26; Al 1.75 1.13 -2.16; Al 2.15 1.20 1.73; Al 1.87 -1.81 -1.54; Al -0.38 -3.01 -0.26; Al -0.22 2.81 1.19; Al -2.71 1.48 -0.23; Al -0.54 2.72 -1.52; Al -0.22 -1.88 2.70; Al -2.53 -0.31 2.23; Al -0.21 0.91 3.26; Al -0.60 -1.90 -3.00; Al 2.13 3.02 -0.28; Al -0.59 0.86 -3.64; Al -2.87 -0.33 -2.67; Al -2.51 -3.16 1.66; Al 2.10 -0.66 3.79; Al -2.53 2.45 2.61; Al 4.37 -1.24 -0.28; Al 1.69 -0.72 -4.19; Al 4.34 1.46 -0.14; Al -2.92 2.44 -2.97; Al 4.02 -0.29 -2.67; Al -2.93 -3.29 -2.03; Al 2.25 -4.32 0.16; Al 4.43 -0.29 2.20; Al 2.13 4.03 2.21; Al -0.18 -4.59 2.18; Al 1.71 4.02 -2.67; Al 2.11 -3.46 3.25; Al -4.83 1.12 1.64; Al 2.11 2.14 4.34; Al -0.20 3.67 3.81; Al -4.92 -1.64 1.18; Al 1.72 -3.50 -3.66; Al -0.60 -4.64 -2.67; Al -2.51 -2.19 4.33; Al 1.71 2.11 -4.75; Al -0.21 -0.96 5.39; Al -2.51 0.60 4.86; Al 4.03 2.47 -2.96; Al -0.62 3.61 -4.21; Al -5.14 -1.72 -1.51; Al -5.19 0.99 -1.99; Al -0.16 -5.66 -0.30; Al 4.42 2.48 2.65; Al -0.21 5.49 1.68; Al -0.65 5.36 -2.07; Al -0.61 -0.99 -5.77; Al -2.90 -2.24 -4.70; Al -2.91 0.57 -5.26; Al -0.20 -3.72 4.85; Al -4.82 -0.67 3.80; Al -0.19 1.81 5.92; Al -4.64 -4.30 0.19; Al -0.60 -3.74 -5.26; Al 4.41 -2.19 4.29; Al 4.02 -2.24 -4.69; Al 4.42 0.60 4.84; Al -0.61 1.78 -6.31; Al 4.00 0.58 -5.27; Al -5.22 -0.71 -4.18; Al -2.50 -4.97 3.79; Al -4.81 -3.43 3.24; Al 2.12 -2.50 5.91; Al 2.11 0.27 6.45; Al -2.51 3.35 5.36; Al 6.87 0.02 0.20; Al 1.71 -2.53 -6.31; Al 1.69 0.24 -6.85; Al 6.41 2.63 -1.51; Al -2.92 -5.02 -4.20; Al 2.11 4.92 4.86; Al -5.22 -3.46 -3.65; Al -2.93 3.32 -5.77; Al 6.71 2.72 1.16; Al 6.31 0.85 -3.65; Al 1.70 4.90 -5.26; Al 6.72 0.88 3.22; Al -2.49 -1.27 6.99; Al 4.42 3.35 5.38; Al -7.18 -2.90 -0.14; Al 4.00 3.32 -5.78; Al -7.16 -1.86 2.67; Al -0.20 4.58 6.45; Al 2.12 3.05 7.00; Al -2.50 -4.05 6.45; Al -4.80 -2.50 5.92; Al -0.18 -2.81 7.52; Al -2.92 -1.29 -7.38; Al -4.81 0.27 6.45; Al -0.20 -0.03 8.06; Al -2.49 1.51 7.52; Al 1.69 3.03 -7.39; Al -0.62 4.55 -6.85; Al -7.54 -1.88 -2.93; Al 4.42 -1.27 6.98; Al -0.61 -2.83 -7.91; Al -0.63 -0.05 -8.45; Al -2.92 -4.07 -6.85; Al 4.00 -1.29 -7.38; Al -2.92 1.48 -7.91; Al -5.22 -2.53 -6.31; Al -5.23 0.24 -6.84; Al 4.43 1.51 7.52; Al -0.19 -5.59 6.99; Al -7.12 -0.97 5.39; Al 4.00 1.49 -7.92; Al 2.13 -1.57 8.60; Al -0.17 2.74 8.61; Al 6.31 1.78 -6.31; Al 6.73 1.81 5.91; Al 1.69 -1.59 -8.99; Al -0.62 -5.61 -7.38; Al 2.11 -4.35 8.06; Al 2.13 1.16 9.10; Al -0.62 2.72 -8.99; Al -7.53 -1.00 -5.77; Al 1.68 -4.37 -8.45; Al 1.68 1.17 -9.51; Al -2.48 -3.15 9.10; Al -4.79 -1.57 8.60; Al -2.50 -0.34 9.67; Al 8.63 2.08 -4.71; Al 4.42 4.28 8.06; Al 9.02 2.13 4.32; Al 3.99 4.27 -8.45; Al -0.15 -1.87 10.16; Al -4.79 1.16 9.10; Al -2.93 -3.14 -9.51; Al -2.93 -0.36 -10.05; Al 6.72 -0.04 8.05; Al -5.23 -1.59 -8.99; Al 6.29 -0.05 -8.45; Al -0.18 5.48 9.10; Al 4.42 -0.34 9.67; Al 2.11 3.97 9.68; Al -7.10 -2.81 7.52; Al -0.20 -4.66 9.68; Al -2.46 2.45 10.17; Al -0.63 -1.89 -10.56; Al -0.17 0.88 10.72; Al 3.98 -0.36 -10.06; Al -5.24 1.17 -9.51; Al 1.68 3.96 -10.06; Al -0.63 5.48 -9.51; Al -0.63 -4.67 -10.06; Al -0.63 0.89 -11.13; Al -2.94 2.43 -10.56; Al 6.74 2.74 8.60; Al -7.54 -2.83 -7.92; Al 6.30 2.73 -8.99; Al 4.46 2.45 10.16; Al 2.14 -3.43 10.72; Al 3.98 2.43 -10.56; Al 2.15 -0.73 11.46; Al 1.68 -3.42 -11.13; Al 1.69 -0.69 -11.71; Al -0.15 3.59 11.46; Al 2.14 2.02 11.68; Al -2.47 -2.30 11.68; Al -4.78 -3.43 10.72; Al -0.62 3.62 -11.71; Al 1.66 2.07 -12.14; Al -4.77 -0.73 11.46; Al -7.07 -1.87 10.17; Al -2.43 0.73 12.33; Al 6.75 0.88 10.71; Al -2.96 -2.25 -12.14; Al 4.45 -2.30 11.68; Al -2.46 -5.04 11.46; Al -5.24 -3.42 -11.13; Al 6.29 0.89 -11.13; Al -0.12 -3.59 12.33; Al -5.23 -0.69 -11.71; Al -0.30 -0.91 12.82; Al 3.96 -2.25 -12.14; Al -2.95 0.63 -12.70; Al -2.92 -5.01 -11.71; Al -7.55 -1.89 -10.56; Al 4.49 0.73 12.33; Al -0.64 -0.93 -13.16; Al -0.64 -3.69 -12.70; Al 3.97 0.63 -12.70; Al 2.18 5.04 12.33; Al -2.61 3.41 12.82; Al 1.67 4.94 -12.70; Al -2.94 3.39 -13.16; Al 4.31 3.41 12.82; Al 3.98 3.39 -13.16; Al -0.81 1.77 -14.10; Al 1.72 0.33 14.17; Al -3.00 -1.27 14.02; Al 1.49 -2.54 -14.10; Al 1.61 3.04 14.02; Al 3.92 -1.27 14.02; Al -7.22 -0.91 12.82; Al 9.06 2.02 11.68; Al -0.58 4.65 14.17; Al -2.89 -3.98 14.17; Al 8.57 2.06 -12.14; Al -5.19 0.33 14.17; Al -0.69 -5.59 14.02; Al -7.55 -0.93 -13.16; Al -5.43 -2.54 -14.10; Al 6.11 1.77 -14.10"}, "run_times": ["relaxations with the learned potential PET-MAD, which propose the guest's sites, 3 runs (208 to 256 atoms): 346 to 602 s each on 16 vCPUs (AMD EPYC).", "r²SCAN relaxation, 25 runs (208 to 257 atoms): 44 to 195 s each on 8 vCPUs (AMD EPYC).", "r²SCAN single point, with a search for lower electronic states, in the DFT code, 7 runs (208 to 256 atoms): 17 to 25 s each on one H200.", "PBEsol stresses of the perfect crystal, for its lattice, in the DFT code (1 atoms): 4 s on 16 vCPUs (AMD EPYC).", "PBEsol single point, with a search for lower electronic states, in the DFT code, 6 runs (208 to 256 atoms): 15 to 20 s each on one H200.", "RPBE stresses of the perfect crystal, for its lattice, in the DFT code (1 atoms): 4 s on 16 vCPUs (AMD EPYC).", "RPBE single point, with a search for lower electronic states, in the DFT code, 6 runs (208 to 256 atoms): 14 to 23 s each on one H200.", "r²SCAN single point, with a search for lower electronic states, in the DFT code, 7 runs (208 atoms): 162 to 336 s each on 16 vCPUs (AMD EPYC, Intel Xeon).", "PBEsol single point, with a search for lower electronic states, in the DFT code (208 atoms): 18 s on one H100.", "RPBE single point, with a search for lower electronic states, in the DFT code (208 atoms): 20 s on one H100."]}